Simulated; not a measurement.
{"material": "Pm-3m TmTl(110) on C2/m Sc₂Si₂O₇(110)", "family": "metals on semiconductors and insulators", "design": {"substrate": "Sc2Si2O7", "film": "TmTl", "fit": 1}, "method": "One abrupt interface between two stoichiometric slabs in vacuum, at 0 K, with the film strained to the substrate. Indices are on the axes of each space group's standard setting. Each crystal was relaxed beforehand in r²SCAN+rVV10 in VASP. The learned potential PET-MAD ranked its faces and endings, and with D3 chose the arrangement, and but for magnetic metals and some other magnets set the film's thinning and inner displacements and each slab's far face, which DFT holds as they are. r²SCAN+rVV10 in our DFT code (PAW, 480 eV, dipole correction) relaxed up to 6 Å on each side of the interface, and the same atoms of each slab alone, for up to three pairs of endings. The values are those of the pair with the highest work of separation less the cost of its two cuts, which is the potential's less what the bare slabs gain in DFT. Band edges are those of the unstrained bulk crystals in HSE06, plus any spin–orbit shift from r²SCAN in VASP, lined up by the atoms' potentials in each slab's middle, and followed to the interface along any field there.", "check_against_measurements": {"summary": "The barriers were compared with published measurements on 249 pairs, whatever face was measured and with a pair's two barriers related by its measured gap, and were 0.45 eV off for electrons and 0.53 for holes (root mean square), with the largest misses on wide gaps. Their differences between two substrates under one metal beat predicting none, though for electrons only narrowly without the gaps of over 5 eV, but those between two metals on one substrate didn't: they were 0.44 eV off against 0.38, though 70% of those measured at 0.2 eV or more had the right sign. The works were compared with those of 62 pairs, mostly from liquid drops on ceramics or glass and then raised by 28% (the median by which the solid metals' calculated surface energies exceed their liquids' measured surface tensions), and were 0.76 J/m² too high on average, most of all on nitrides, SiC and diamond, and their differences were worse than predicting none (1.04 against 0.54 J/m²). The dipole is unchecked. Where two metals' barriers were calculated to differ by 0.65 eV or more, the measured difference was typically a third of that, so a ranking of metals is the calculation's, and may not hold in real contacts. The 25 electron barriers that were calculated at 0.6 eV or less, with 1.5 eV or more for holes, were 0.5 eV too low on average. About a fifth of the library was added after this comparison: most of its magnets, ordered alloys and semimetals, every crystal of over 24 atoms, and those with Pr, Nd or a noble gas. Eleven electron barriers with those metals, seven of them Cr's, were then 0.77 eV off, or 0.43 without Cr on BN, which was 2.2 eV too low. Three more were stopped unfinished.", "properties": {"electron barrier": {"bar": "missed, with an error in a change of substrate of 0.63 eV, against a bar of 0.40 and 1.31 for predicting no change", "least_change_taken_as_resolved": "0.65 eV"}, "hole barrier": {"bar": "missed, with an error in a change of substrate of 0.80 eV, against a bar of 0.40 and 1.71 for predicting no change", "least_change_taken_as_resolved": "0.8 eV"}}, "failed": {"a barrier's change between two metals on one substrate": "an error of 0.44 eV, against a bar of 0.40 and 0.38 for predicting no change", "work of separation": "an error in a change of 1.04 J/m², against a bar of 0.45 and 0.54 for predicting no change"}}, "known_limit": "Against measurements of liquid metals on crystals with a gap, this method's works of separation did worse than predicting no change. They are those of ideal, clean faces, and can be many times the measured ones, above all on diamond, SiC and nitrides. Where our DFT code holds a lanthanide's 4f shell in the core, it uses pslibrary's PAW files with an added f projector. That projector was set by agreement with VASP, so a repeat in VASP isn't wholly independent.", "warnings": ["The 4f electrons of Tm are held in the core, as for a trivalent atom, by pslibrary's PAW files with an added f projector that was set by agreement with VASP.", "Nothing tests how far the two crystals would react in time, or whether this interface could be grown. Other faces, endings or oxygen contents can give very different values."], "substrate": {"formula": "Sc2Si2O7", "space_group": "C2/m", "lattice_lengths_A": [6.513, 8.496, 4.681], "face": "(110)", "cells_in_the_ending": 1, "outer_planes_before_relaxing": "O₂, Sc at 0.4 Å, Si at 0.9 Å, O at 1.6 Å", "on_the_relaxed_bare_face": "each element's outermost atom lies at a depth of 0.0 Å for O, 0.7 Å for Sc and 0.9 Å for Si", "hse06_gap_eV": 6.39, "r2scan_rvv10_gap_without_spin_orbit_coupling_eV": 4.94, "spin_orbit_coupling_included": false, "bare_ionisation_energy_eV": 8.66, "bare_electron_affinity_eV": 2.28}, "film": {"formula": "TmTl", "space_group": "Pm-3m", "lattice_lengths_A": [3.707, 3.707, 3.707], "face": "(110)", "cells_in_the_ending": 1, "outer_planes_before_relaxing": "TmTl, TmTl at 2.6 Å", "on_the_relaxed_bare_face": "each element's outermost atom lies at a depth of 0.0 Å for Tl and 0.2 Å for Tm", "note": "The lattice lengths are the unstrained crystal's, and the bare levels the strained film's.", "bare_work_function_eV": 3.88}, "fit": "5 cells of TmTl(110) on 4 of Sc₂Si₂O₇(110), with [1-1-2] along [001], in 99.3 Å² and 226 atoms; the film is strained by +3.2% and −1.0% in the plane and −1.1% along its normal", "values": {"electron_barrier_eV": 1.02, "hole_barrier_eV": 5.36, "work_of_separation_J_per_m2": 1.2, "shortest_distance_across_A": 2.17, "interface_dipole_eV": 0.58}, "standard_errors": {}, "definitions": {"electron_barrier_eV": "The substrate's conduction edge less the Fermi level.", "hole_barrier_eV": "The Fermi level less the substrate's valence edge.", "work_of_separation_J_per_m2": "The energy to part the interface into two relaxed slabs, with the film still strained.", "shortest_distance_across_A": "The shortest distance between an atom of the substrate and one of the film.", "interface_dipole_eV": "How far joining raises the film's levels against the substrate's, from where a common vacuum level puts them."}, "search": ["the learned potential PET-MAD, with D3's dispersion, relaxed 32 placings, and has a work of separation of 1.26 J/m² for this one", "Sc₂Si₂O₇ ends, before relaxing and in one cell of its face, in O₂, Sc at 0.4 Å, Si at 0.9 Å, O at 1.6 Å", "TmTl ends, before relaxing and in one cell of its face, in TmTl, TmTl at 2.6 Å", "the potential has no spin, and was given Y in place of Tm"], "other_endings": [], "bonding": "shortest distance across 2.17 Å (Tm–O, the film's atom first); contacts within 1.17 times their covalent radii and 0.7 Å of both atoms' shortest: Tm–O 6.0 per nm² at 2.17–2.42 Å, Tm–Si 1.0 per nm² at 2.95 Å, Tl–Sc 5.0 per nm² at 3.09–3.49 Å", "structure": {"cell_A": [[-9.362, 0.0, 0.0], [-3.248, -10.609, 0.0], [0.0, 0.0, 46.08]], "symbols": "O O Sc Si O O O Si Sc O O O O Sc Si O O O Si Sc O O O O Sc Si O O O Si Sc O O O O Sc Si O O O Si Sc O O O O Sc Si O O O Si Sc O O O O Sc Si O O O Si Sc O O O O Sc Si O O O Si Sc O O O O Sc Si O O O Si Sc O O O O Sc Si O O O Si Sc O O O O Sc Si O O O Si Sc O O O O Sc Si O O O Si Sc O O O O Sc Si O O O Si Sc O O O O Sc Si O O O Si Sc O O O O Sc Si O O O Si Sc O O O O Sc Si O O O Si Sc O O O O Sc Si O O O Si Sc O O Tm Tl Tm Tl Tm Tl Tm Tl Tm Tl Tm Tl Tm Tl Tm Tl Tm Tl Tm Tl Tm Tl Tm Tl Tm Tl Tm Tl Tm Tl Tm Tl Tm Tl Tm Tl Tm Tl Tm Tl Tm Tl Tm Tl Tm Tl Tm Tl Tm Tl", "substrate_atoms": 176, "positions_from_the_learned_potential_A": [[-6.02, -5.02, 6.98], [-9.04, -2.71, 6.74], [-7.62, -1.47, 7.41], [-5.26, -3.74, 7.62], [-6.37, -2.75, 8.39], [-4.3, -4.29, 8.82], [-8.26, -1.16, 9.28], [-12.4, -10.59, 9.97], [-6.85, -2.42, 10.41], [-5.73, -0.65, 10.75], [-7.51, -4.33, 10.92], [-5.45, -3.17, 11.9], [-7.99, -1.5, 11.9], [-6.11, -5.11, 12.33], [-4.52, -2.15, 12.76], [-5.45, -1.03, 13.5], [-8.45, -3.0, 13.9], [-6.78, -4.97, 14.3], [-7.7, -3.85, 15.04], [-6.11, -0.89, 15.48], [-4.24, -4.5, 15.91], [-6.78, -2.83, 15.91], [-4.74, -1.67, 16.99], [-7.27, -0.0, 16.99], [-5.4, -3.6, 17.42], [-8.49, -0.65, 17.85], [-8.7, -4.83, 18.59], [-7.74, -1.5, 18.99], [-6.06, -3.47, 19.39], [-6.99, -2.35, 20.13], [-4.68, -4.7, 20.57], [-8.2, -3.02, 20.99], [-6.08, -1.35, 21.05], [-8.66, -0.18, 22.09], [-5.77, -3.82, 22.16], [-4.66, -2.08, 22.5], [-7.05, -4.44, 22.94], [-7.9, -3.23, 23.63], [-7.14, -0.12, 24.25], [-5.11, -1.76, 24.62], [-6.2, -0.79, 25.38], [-8.75, -3.05, 25.48], [-7.14, -1.83, 26.25], [-4.73, -4.91, 26.12], [-10.7, -5.02, 6.98], [-4.36, -2.71, 6.74], [-2.94, -1.47, 7.41], [-9.94, -3.74, 7.62], [-1.69, -2.75, 8.39], [-8.98, -4.29, 8.82], [-3.58, -1.16, 9.28], [-7.72, -10.59, 9.97], [-2.17, -2.42, 10.41], [-1.05, -0.65, 10.75], [-2.83, -4.33, 10.92], [-10.13, -3.17, 11.9], [-3.3, -1.5, 11.9], [-10.8, -5.11, 12.33], [-9.2, -2.15, 12.76], [-0.77, -1.03, 13.5], [-3.77, -3.0, 13.9], [-2.1, -4.97, 14.3], [-3.02, -3.85, 15.04], [-1.43, -0.89, 15.48], [-8.92, -4.5, 15.91], [-2.1, -2.83, 15.91], [-9.42, -1.67, 16.99], [-2.59, -0.0, 16.99], [-10.08, -3.6, 17.42], [-3.81, -0.65, 17.85], [-4.02, -4.83, 18.59], [-3.06, -1.5, 18.99], [-1.38, -3.47, 19.39], [-2.31, -2.35, 20.13], [-9.36, -4.7, 20.57], [-3.51, -2.96, 21.06], [-1.37, -1.33, 21.01], [-4.02, -0.16, 21.99], [-10.47, -3.87, 22.21], [-9.32, -2.09, 22.41], [-2.41, -4.54, 22.91], [-3.27, -3.44, 23.77], [-2.61, -0.16, 24.05], [-9.86, -1.73, 24.39], [-1.59, -0.77, 25.1], [-3.9, -3.01, 25.67], [-2.41, -1.7, 26.15], [-9.61, -4.78, 25.61], [-5.3, -10.32, 6.98], [-8.33, -8.01, 6.74], [-6.9, -6.77, 7.41], [-4.54, -9.04, 7.62], [-5.65, -8.05, 8.39], [-3.58, -9.6, 8.82], [-7.54, -6.47, 9.28], [-8.43, -5.28, 9.97], [-6.13, -7.72, 10.41], [-5.01, -5.95, 10.75], [-6.8, -9.63, 10.92], [-4.74, -8.48, 11.9], [-7.27, -6.81, 11.9], [-5.4, -10.41, 12.33], [-3.81, -7.45, 12.76], [-4.74, -6.33, 13.5], [-7.74, -8.3, 13.9], [-6.06, -10.28, 14.3], [-6.99, -9.16, 15.04], [-5.4, -6.2, 15.48], [-3.53, -9.8, 15.91], [-6.06, -8.13, 15.91], [-4.02, -6.98, 16.99], [-6.55, -5.31, 16.99], [-4.68, -8.91, 17.42], [-7.77, -5.95, 17.85], [-7.98, -10.14, 18.59], [-7.02, -6.8, 18.99], [-5.34, -8.78, 19.39], [-6.27, -7.66, 20.13], [-3.96, -10.0, 20.57], [-7.48, -8.31, 21.02], [-5.36, -6.65, 21.04], [-7.97, -5.46, 22.08], [-5.06, -9.14, 22.17], [-3.9, -7.38, 22.48], [-6.37, -9.76, 22.89], [-7.23, -8.6, 23.66], [-6.43, -5.31, 24.15], [-4.42, -7.05, 24.5], [-5.5, -6.06, 25.22], [-7.89, -8.24, 25.56], [-6.43, -7.03, 26.09], [-4.13, -10.25, 26.01], [-9.98, -10.32, 6.98], [-3.64, -8.01, 6.74], [-2.22, -6.77, 7.41], [-9.23, -9.04, 7.62], [-10.33, -8.05, 8.39], [-8.26, -9.6, 8.82], [-2.86, -6.47, 9.28], [-3.75, -5.28, 9.97], [-10.81, -7.72, 10.41], [-9.69, -5.95, 10.75], [-11.48, -9.63, 10.92], [-9.42, -8.48, 11.9], [-2.59, -6.81, 11.9], [-10.08, -10.41, 12.33], [-8.49, -7.45, 12.76], [-9.42, -6.33, 13.5], [-3.06, -8.3, 13.9], [-10.74, -10.28, 14.3], [-11.67, -9.16, 15.04], [-10.08, -6.2, 15.48], [-8.21, -9.8, 15.91], [-10.74, -8.13, 15.91], [-8.7, -6.98, 16.99], [-1.87, -5.31, 16.99], [-9.36, -8.91, 17.42], [-3.09, -5.95, 17.85], [-3.3, -10.14, 18.59], [-2.34, -6.8, 18.99], [-10.02, -8.78, 19.39], [-10.95, -7.66, 20.13], [-8.65, -10.0, 20.57], [-2.79, -8.3, 21.03], [-10.02, -6.65, 21.02], [-3.32, -5.45, 21.91], [-9.75, -9.17, 22.22], [-8.64, -7.39, 22.46], [-11.0, -9.82, 23.04], [-11.94, -8.7, 23.77], [-1.95, -5.75, 23.89], [-9.19, -7.15, 24.49], [-10.31, -6.12, 25.1], [-3.33, -8.38, 25.65], [-11.19, -6.99, 26.18], [-8.63, -10.17, 26.16], [-4.63, -5.32, 39.24], [-4.67, -8.51, 39.34], [-6.21, -7.44, 36.58], [-3.08, -6.38, 36.57], [-4.63, -5.33, 33.93], [-4.67, -8.51, 33.93], [-6.29, -7.52, 31.25], [-3.13, -6.44, 31.19], [-4.88, -5.25, 28.37], [-4.56, -8.27, 28.66], [-7.8, -9.57, 39.24], [-4.59, -2.14, 39.34], [-6.14, -1.08, 36.58], [-3.01, -0.01, 36.57], [-7.8, -9.57, 33.93], [-4.59, -2.14, 33.93], [-6.16, -1.01, 31.37], [-3.05, -0.15, 31.19], [-8.19, -9.84, 28.43], [-4.34, -2.24, 28.79], [-7.73, -3.2, 39.24], [-7.76, -6.39, 39.34], [-9.31, -5.32, 36.58], [-6.18, -4.26, 36.57], [-7.73, -3.21, 33.93], [-7.76, -6.39, 33.93], [-9.14, -5.29, 31.25], [-6.04, -4.2, 31.25], [-7.39, -2.48, 28.42], [-7.9, -6.66, 28.56], [-10.9, -7.44, 39.24], [-7.69, -0.02, 39.34], [-3.12, -9.57, 36.58], [-9.35, -8.5, 36.57], [-10.9, -7.45, 33.93], [-7.69, -0.02, 33.93], [-3.27, -9.63, 31.42], [-9.51, -8.43, 31.14], [-10.96, -7.01, 28.39], [-11.2, -10.1, 28.75], [-1.46, -1.08, 39.24], [-1.5, -4.26, 39.34], [-3.04, -3.2, 36.58], [-9.27, -2.14, 36.57], [-1.46, -1.08, 33.93], [-1.5, -4.27, 33.93], [-2.83, -3.36, 31.21], [-9.26, -2.14, 31.12], [-1.46, -0.8, 28.09], [-10.22, -3.91, 28.45]], "relaxed_positions_A": [[-6.02, -5.02, 6.98], [-9.04, -2.71, 6.74], [-7.62, -1.47, 7.41], [-5.26, -3.74, 7.62], [-6.37, -2.75, 8.39], [-4.3, -4.29, 8.82], [-8.26, -1.16, 9.28], [-12.4, -10.59, 9.97], [-6.85, -2.42, 10.41], [-5.73, -0.65, 10.75], [-7.51, -4.33, 10.92], [-5.45, -3.17, 11.9], [-7.99, -1.5, 11.9], [-6.11, -5.11, 12.33], [-4.52, -2.15, 12.76], [-5.45, -1.03, 13.5], [-8.45, -3.0, 13.9], [-6.78, -4.97, 14.3], [-7.7, -3.85, 15.04], [-6.11, -0.89, 15.48], [-4.24, -4.5, 15.91], [-6.78, -2.83, 15.91], [-4.74, -1.67, 16.99], [-7.27, -0.0, 16.99], [-5.4, -3.6, 17.42], [-8.49, -0.65, 17.85], [-8.7, -4.83, 18.59], [-7.74, -1.5, 18.99], [-6.06, -3.47, 19.39], [-6.99, -2.35, 20.13], [-4.68, -4.7, 20.57], [-8.21, -3.03, 20.96], [-6.06, -1.34, 21.02], [-8.65, -0.18, 22.05], [-5.78, -3.8, 22.1], [-4.64, -2.1, 22.54], [-7.03, -4.44, 22.92], [-7.89, -3.25, 23.6], [-7.11, -0.15, 24.2], [-5.11, -1.79, 24.6], [-6.19, -0.81, 25.36], [-8.73, -3.07, 25.48], [-7.16, -1.83, 26.21], [-4.72, -4.94, 26.14], [-10.7, -5.02, 6.98], [-4.36, -2.71, 6.74], [-2.94, -1.47, 7.41], [-9.94, -3.74, 7.62], [-1.69, -2.75, 8.39], [-8.98, -4.29, 8.82], [-3.58, -1.16, 9.28], [-7.72, -10.59, 9.97], [-2.17, -2.42, 10.41], [-1.05, -0.65, 10.75], [-2.83, -4.33, 10.92], [-10.13, -3.17, 11.9], [-3.3, -1.5, 11.9], [-10.8, -5.11, 12.33], [-9.2, -2.15, 12.76], [-0.77, -1.03, 13.5], [-3.77, -3.0, 13.9], [-2.1, -4.97, 14.3], [-3.02, -3.85, 15.04], [-1.43, -0.89, 15.48], [-8.92, -4.5, 15.91], [-2.1, -2.83, 15.91], [-9.42, -1.67, 16.99], [-2.59, -0.0, 16.99], [-10.08, -3.6, 17.42], [-3.81, -0.65, 17.85], [-4.02, -4.83, 18.59], [-3.06, -1.5, 18.99], [-1.38, -3.47, 19.39], [-2.31, -2.35, 20.13], [-9.36, -4.7, 20.57], [-3.51, -2.97, 21.03], [-1.35, -1.34, 20.98], [-4.02, -0.16, 21.97], [-10.48, -3.87, 22.18], [-9.31, -2.1, 22.43], [-2.41, -4.54, 22.9], [-3.28, -3.44, 23.74], [-2.59, -0.21, 24.01], [-9.85, -1.76, 24.36], [-1.58, -0.8, 25.09], [-3.9, -3.04, 25.74], [-2.38, -1.73, 26.15], [-9.62, -4.79, 25.54], [-5.3, -10.32, 6.98], [-8.33, -8.01, 6.74], [-6.9, -6.77, 7.41], [-4.54, -9.04, 7.62], [-5.65, -8.05, 8.39], [-3.58, -9.6, 8.82], [-7.54, -6.47, 9.28], [-8.43, -5.28, 9.97], [-6.13, -7.72, 10.41], [-5.01, -5.95, 10.75], [-6.8, -9.63, 10.92], [-4.74, -8.48, 11.9], [-7.27, -6.81, 11.9], [-5.4, -10.41, 12.33], [-3.81, -7.45, 12.76], [-4.74, -6.33, 13.5], [-7.74, -8.3, 13.9], [-6.06, -10.28, 14.3], [-6.99, -9.16, 15.04], [-5.4, -6.2, 15.48], [-3.53, -9.8, 15.91], [-6.06, -8.13, 15.91], [-4.02, -6.98, 16.99], [-6.55, -5.31, 16.99], [-4.68, -8.91, 17.42], [-7.77, -5.95, 17.85], [-7.98, -10.14, 18.59], [-7.02, -6.8, 18.99], [-5.34, -8.78, 19.39], [-6.27, -7.66, 20.13], [-3.96, -10.0, 20.57], [-7.49, -8.31, 20.99], [-5.35, -6.65, 21.02], [-7.96, -5.47, 22.06], [-5.06, -9.14, 22.15], [-3.87, -7.39, 22.53], [-6.36, -9.77, 22.89], [-7.24, -8.62, 23.64], [-6.34, -5.32, 24.09], [-4.42, -7.1, 24.52], [-5.48, -6.08, 25.22], [-7.89, -8.25, 25.59], [-6.5, -6.96, 26.07], [-4.13, -10.29, 26.01], [-9.98, -10.32, 6.98], [-3.64, -8.01, 6.74], [-2.22, -6.77, 7.41], [-9.23, -9.04, 7.62], [-10.33, -8.05, 8.39], [-8.26, -9.6, 8.82], [-2.86, -6.47, 9.28], [-3.75, -5.28, 9.97], [-10.81, -7.72, 10.41], [-9.69, -5.95, 10.75], [-11.48, -9.63, 10.92], [-9.42, -8.48, 11.9], [-2.59, -6.81, 11.9], [-10.08, -10.41, 12.33], [-8.49, -7.45, 12.76], [-9.42, -6.33, 13.5], [-3.06, -8.3, 13.9], [-10.74, -10.28, 14.3], [-11.67, -9.16, 15.04], [-10.08, -6.2, 15.48], [-8.21, -9.8, 15.91], [-10.74, -8.13, 15.91], [-8.7, -6.98, 16.99], [-1.87, -5.31, 16.99], [-9.36, -8.91, 17.42], [-3.09, -5.95, 17.85], [-3.3, -10.14, 18.59], [-2.34, -6.8, 18.99], [-10.02, -8.78, 19.39], [-10.95, -7.66, 20.13], [-8.65, -10.0, 20.57], [-2.79, -8.31, 21.01], [-10.0, -6.65, 20.99], [-3.32, -5.45, 21.9], [-9.76, -9.16, 22.18], [-8.63, -7.41, 22.48], [-11.0, -9.83, 23.02], [-11.94, -8.71, 23.74], [-1.95, -5.79, 23.85], [-9.21, -7.18, 24.47], [-10.32, -6.14, 25.09], [-3.27, -8.44, 25.72], [-11.21, -6.95, 26.19], [-8.63, -10.2, 26.13], [-4.67, -5.25, 39.03], [-4.7, -8.44, 39.13], [-6.25, -7.37, 36.37], [-3.12, -6.31, 36.36], [-4.67, -5.26, 33.72], [-4.7, -8.44, 33.72], [-6.34, -7.46, 31.12], [-3.19, -6.34, 31.09], [-5.01, -5.26, 28.31], [-4.71, -8.3, 28.57], [-7.84, -9.49, 39.03], [-4.63, -2.07, 39.13], [-6.17, -1.01, 36.37], [-3.04, 0.06, 36.36], [-7.84, -9.5, 33.72], [-4.63, -2.07, 33.72], [-6.17, -0.96, 31.21], [-3.05, -0.05, 31.06], [-8.3, -9.88, 28.33], [-4.41, -2.24, 28.68], [-7.76, -3.13, 39.03], [-7.8, -6.32, 39.13], [-9.34, -5.25, 36.37], [-6.21, -4.19, 36.36], [-7.76, -3.13, 33.72], [-7.8, -6.32, 33.72], [-9.18, -5.25, 31.12], [-6.12, -4.16, 31.1], [-7.42, -2.33, 28.35], [-7.98, -6.7, 28.53], [-10.93, -7.37, 39.03], [-7.72, 0.05, 39.13], [-3.15, -9.5, 36.37], [-9.38, -8.43, 36.36], [-10.93, -7.38, 33.72], [-7.72, 0.05, 33.72], [-3.26, -9.54, 31.22], [-9.52, -8.4, 31.04], [-11.06, -6.96, 28.35], [-11.3, -10.0, 28.54], [-1.49, -1.01, 39.03], [-1.53, -4.19, 39.13], [-3.08, -3.13, 36.37], [-9.31, -2.06, 36.36], [-1.49, -1.01, 33.72], [-1.53, -4.2, 33.72], [-2.85, -3.29, 31.03], [-9.28, -2.07, 31.02], [-1.56, -0.81, 28.04], [-10.17, -3.9, 28.43]], "largest_force_eV_per_A": 0.061}, "run_times": ["structure search with the learned potential PET-MAD and D3 (226 atoms): 696 s on 16 vCPUs (AMD EPYC).", "r²SCAN+rVV10 potentials and edges of a bulk crystal in our DFT code (11 atoms): 5 s on 16 vCPUs (AMD EPYC).", "HSE06 band edges of a bulk crystal in our DFT code (11 atoms): 7 s on 16 vCPUs (AMD EPYC).", "r²SCAN+rVV10 relaxation of a slab in our DFT code, 3 runs (50 to 226 atoms): 92 to 398 s each on 16 vCPUs (AMD EPYC).", "r²SCAN+rVV10 single point of a slab in our DFT code (226 atoms): 245 s on 60 vCPUs (AMD EPYC).", "r²SCAN+rVV10 single point of a slab in our DFT code, 2 runs (50 to 176 atoms): 75 to 307 s each on 16 vCPUs (AMD EPYC, Intel Xeon)."]}